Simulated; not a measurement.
{"formula": "Ti5MoIr6", "space_group": "Immm", "property": "orbital make-up of the electronic states", "method": {"name": "r²SCAN, with Löwdin's projections of the states", "program": "our DFT code", "known_error": "In our tests on 61 crystals, our DFT code and VASP agreed within 0.05 eV on a centre and 1 point on a share nine times in ten, but another choice of orbitals often changes a share by 10 to 60% of itself, and typically moves a centre by 0.1 eV, or by 0.3 for an early metal's d and 0.7 for a metal's p."}, "notes": ["Our DFT code projects the states on free atoms' orbitals, made orthogonal by Löwdin's method, and our own script averages over energy, so counts and shares are approximate.", "A shell's centre is the mean energy of the middle 80% of its filled states, over all its element's atoms, and its marks are the means around their 10% and 90% points. Its count includes its share of the bonds, so a formally empty shell has one too.", "Energies are from the Fermi level, and states are counted down to −12 eV, or −17 for Ti 3d and Mo 4d. A shell may have gaps between its marks, so its centre is a mean and needn't be a level. Weight in a distant band can pull a mark far out, and the centre too.", "Densities of states are of both spins, and are converged to about 5%, except beside narrow peaks and in dips. Those at the Fermi level are averaged over about 0.1 eV, so beside a steep edge they take in its tail.", "The rest of the states lies in shells that aren't named, such as most elements' outer s, or in no orbital, as between the atoms. Most metals' empty p shells aren't projected on, so their neighbours' counts and shares take in part of that weight.", "These states are calculated without spin–orbit coupling, which would split Ir 5d."], "structure": {"cell": {"a": 4.155, "b": 7.042, "c": 12.147}, "sites": [["Ti", "2a", 0, 0, 0], ["Ti", "4i", 0, 0, 0.3604], ["Ti", "4j", 0.5, 0, 0.1861], ["Mo", "2d", 0.5, 0, 0.5], ["Ir", "4h", 0, 0.2859, 0.5], ["Ir", "8l", 0, 0.2288, 0.1673]], "relaxed_in": "r²SCAN", "starting_structure": "a guess, made by putting other elements into another crystal's structure, and relaxing or resizing it with learned potentials"}, "values": {"filled_shells": {"Ti 3d": {"electrons_per_atom": 2.8, "centre_eV": -2.76, "lower_mark_eV": -5.3, "upper_mark_eV": -0.5}, "Mo 4d": {"electrons_per_atom": 5.3, "centre_eV": -2.48, "lower_mark_eV": -5.2, "upper_mark_eV": -0.6}, "Ir 5d": {"electrons_per_atom": 7.9, "centre_eV": -3.48, "lower_mark_eV": -5.3, "upper_mark_eV": -1.5}}, "states_at_the_fermi_level_per_eV_per_atom": 0.42, "mean_states_per_eV_per_atom_in_ranges_from_the_fermi_level": {"−1.5 to 0 eV": 0.73, "−0.3 to 0 eV": 0.46, "0 to 0.3 eV": 0.35, "0 to 1.5 eV": 0.87}, "shares_at_the_fermi_level_percent": {"Ti 3d": 44, "Ir 5d": 22, "Mo 4d": 12, "the rest": 22}, "states_at_the_fermi_level_per_eV_per_atom_of_its_element": {"Ti 3d": 0.45, "Mo 4d": 0.61, "Ir 5d": 0.18}}, "ground_state": {"method": "r²SCAN", "program": "our DFT code", "energy_above_hull_meV_per_atom": 0, "magnetic_order": "none"}, "notes_on_the_results": {"notes": ["Within 1.5 eV of the Fermi level the density of states, per eV and atom and averaged over about 0.1 eV, is highest (1.66) at +1.45 eV. Within 1.5 eV of the Fermi level it is lowest (0.22) at +0.40 eV."]}, "run_times": {"this_property": ["Our DFT code, r²SCAN single point with density of states (12 atoms, 9×9×9 k-mesh, 17×17×17 k-mesh for the density of states): 94 s on 16 vCPUs (Intel Xeon)."]}}